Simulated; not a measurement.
{"material": "amorphous Ge₁₇Ga₁₄As₉Se₃₁.₂Te₂₈.₈", "family": "chalcogenide glasses", "design": {"Ge": 17, "As": 9, "Sb": 0, "Si": 0, "Ga": 14, "chalcogens": {"Se": 52, "Te": 48}}, "nominal_atomic_percent": {"Ge": 17, "Ga": 14, "As": 9, "Se": 31.2, "Te": 28.8}, "method": "One small cell of this glass, which a learned potential quenched from the melt. r²SCAN-D3 in the DFT code relaxed the atoms without spin, in a cell whose volume the potential had set, and HSE06 was run on the result. A gap lies between a cell's highest filled and lowest empty levels at Γ. The gap without tail states leaves about four orbitals per hundred atoms out of each band. The formation energy is from the elements' crystals, with no correction. The quench is many orders of magnitude faster than any real melt's, and the glass has no hydrogen or pores, so a deposited film may be denser or lighter. This composition may crystallise or unmix when it is really melted. In tests r²SCAN-D3 lowered the potential's resting cells by 20 to 75 meV/atom, so the potential's structures are approximate.", "check_against_measurements": "None of these values has been checked against measurements.", "atoms_in_the_cell": {"As": 7, "Ga": 11, "Ge": 13, "Se": 24, "Te": 23}, "shows_crystalline_order": false, "formation_energy_ev_per_atom": -0.182, "r2scan_gap_ev": 0.874, "r2scan_gap_without_tail_states_ev": 1.336, "hse06_gap_ev": 1.251, "hse06_gap_without_tail_states_ev": 1.752, "relaxation": {"converged": true, "steps": 17, "energy_change_ev": -3.246, "largest_force_left_ev_per_angstrom": 0.055}, "structure_from_the_learned_potential": {"cubic_cell_side_angstrom": 13.408, "positions_angstrom": {"As": [[2.275, 9.473, 9.502], [9.479, 7.893, 8.037], [9.202, 9.066, 5.847], [3.296, 3.072, 9.421], [11.683, 9.243, 5.615], [4.358, 8.572, 3.894], [7.47, 2.392, 8.481]], "Ga": [[0.022, 2.104, 1.873], [10.223, 11.996, 7.575], [1.543, 4.412, 12.729], [12.056, 11.286, 1.194], [9.605, 10.944, 11.081], [8.835, 0.769, 9.898], [11.24, 13.394, 3.924], [4.06, 2.581, 1.325], [9.428, 4.445, 10.862], [9.934, 2.455, 2.674], [7.426, 3.193, 13.313]], "Ge": [[4.243, 12.23, 2.001], [2.549, 1.471, 5.107], [5.997, 7.175, 7.12], [11.673, 8.815, 3.198], [4.903, 2.155, 7.764], [8.755, 7.113, 4.418], [2.855, 5.353, 6.429], [5.02, 3.986, 11.018], [9.193, 6.135, 1.269], [3.53, 10.348, 12.423], [8.191, 11.543, 3.503], [2.085, 0.008, 8.535], [1.955, 5.47, 2.653]], "Se": [[4.213, 3.357, 5.689], [1.864, 2.162, 0.285], [1.619, 9.069, 11.812], [11.752, 11.718, 5.652], [9.384, 0.048, 2.336], [9.993, 10.207, 2.145], [5.379, 2.054, 12.709], [11.503, 3.175, 1.039], [7.277, 8.037, 8.95], [4.652, 0.96, 3.004], [3.528, 5.555, 12.037], [7.676, 12.233, 10.609], [7.59, 7.612, 2.418], [4.133, 6.217, 8.269], [2.871, 0.998, 10.532], [5.377, 9.184, 5.991], [8.65, 8.978, 12.121], [13.192, 13.152, 2.53], [10.596, 9.964, 8.979], [2.823, 12.354, 0.084], [10.968, 0.375, 8.894], [9.09, 4.194, 8.513], [0.582, 6.022, 0.834], [0.059, 9.419, 1.812]], "Te": [[0.557, 11.39, 8.976], [0.525, 4.624, 7.392], [5.175, 8.937, 0.398], [3.07, 10.866, 3.841], [10.741, 8.029, 13.107], [0.704, 3.522, 3.95], [13.297, 3.657, 10.829], [4.149, 13.103, 6.957], [11.631, 12.143, 12.203], [7.384, 5.565, 12.121], [11.655, 5.83, 11.148], [2.054, 7.302, 4.637], [4.443, 4.99, 2.172], [7.243, 5.408, 5.661], [11.084, 6.211, 3.474], [4.525, 10.757, 10.069], [10.986, 2.344, 5.069], [9.537, 2.06, 12.12], [7.745, 12.253, 6.777], [7.86, 1.497, 6.038], [0.59, 1.729, 7.206], [7.676, 3.646, 2.471], [6.55, 11.273, 1.168]]}}, "structure_relaxed_by_dft": {"cubic_cell_side_angstrom": 13.408, "positions_angstrom": {"As": [[2.234, 8.868, 9.358], [9.566, 8.197, 7.951], [9.159, 9.308, 5.741], [2.016, 2.736, 9.678], [11.655, 9.425, 5.598], [4.552, 8.413, 3.819], [7.71, 3.006, 8.663]], "Ga": [[0.077, 2.14, 1.977], [10.218, 12.23, 7.572], [1.568, 4.432, 12.838], [12.133, 11.47, 1.046], [9.445, 11.274, 11.114], [8.739, 1.081, 9.881], [11.29, 0.018, 3.944], [4.156, 2.411, 1.314], [9.624, 4.597, 10.952], [10.05, 2.633, 2.87], [7.512, 3.213, 13.286]], "Ge": [[4.067, 11.956, 1.77], [2.306, 1.553, 5.294], [6.287, 7.128, 7.102], [11.68, 9.023, 3.185], [4.944, 1.882, 7.887], [8.795, 7.293, 4.287], [2.941, 5.267, 6.751], [5.132, 3.916, 10.976], [9.195, 6.208, 1.028], [3.086, 9.939, 12.372], [8.109, 11.756, 3.324], [2.103, 12.986, 8.451], [2.109, 5.227, 2.805]], "Se": [[4.04, 3.289, 5.836], [1.92, 2.174, 0.361], [1.2, 8.792, 11.568], [11.892, 11.843, 5.746], [9.482, 0.177, 2.321], [10.075, 10.446, 2.14], [5.488, 1.977, 12.734], [11.595, 3.295, 1.199], [7.376, 8.204, 8.917], [4.534, 0.62, 2.873], [3.49, 5.432, 11.872], [7.551, 12.504, 10.379], [7.692, 7.809, 2.282], [4.524, 6.114, 8.313], [2.548, 0.475, 10.58], [5.55, 9.068, 5.943], [8.436, 9.323, 12.071], [13.304, 13.177, 2.597], [10.548, 10.221, 8.946], [2.337, 11.913, 0.109], [10.888, 0.642, 8.848], [9.72, 4.286, 8.579], [0.813, 6.101, 1.043], [0.092, 9.583, 1.846]], "Te": [[0.883, 10.744, 8.097], [0.764, 5.2, 7.95], [4.696, 8.554, 0.485], [3.316, 10.7, 3.921], [10.593, 8.238, 12.882], [0.608, 3.544, 4.161], [13.246, 3.511, 11.062], [4.218, 12.917, 6.958], [11.723, 12.243, 12.036], [7.37, 5.585, 12.016], [11.679, 6.204, 11.241], [2.351, 7.083, 4.772], [4.591, 4.752, 2.368], [7.512, 5.436, 5.59], [11.138, 6.443, 3.396], [4.337, 10.273, 10.128], [10.916, 2.193, 5.307], [9.632, 2.184, 12.112], [7.943, 12.317, 6.261], [7.334, 1.758, 6.391], [0.723, 1.733, 7.608], [7.758, 3.715, 2.441], [6.153, 10.899, 0.59]]}}, "run_times": ["a learned potential's quench at 0.5 K/ps in LAMMPS, 4 melts to a run, 4 runs (399 to 400 atoms): 4,798 to 4,887 s each on 4 vCPUs (AMD EPYC).", "a learned potential's quench of 6 small cells in LAMMPS (80 atoms): 152 s on 4 vCPUs (AMD EPYC).", "r²SCAN-D3 relaxation, 6 runs (77 to 80 atoms): 117 to 941 s each on 16 vCPUs (AMD EPYC, Intel Xeon).", "r²SCAN-D3 single point, 6 runs (77 to 80 atoms): 9 to 11 s each on 16 vCPUs (AMD EPYC).", "HSE06 single point, 6 runs (77 to 80 atoms): 27 to 70 s each on 16 vCPUs (AMD EPYC, Intel Xeon)."]}